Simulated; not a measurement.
{"formula": "Sr4Sb2O", "space_group": "I4/mmm", "property": "effective masses", "method": {"name": "r²SCAN+rVV10 without spin–orbit coupling or phonons, as the bare bands' conductivity masses, averaged over each edge's carriers at 300 K", "program": "The DFT code and BoltzTraP2 26.3.1", "known_error": "In our tests against HSE06 with spin–orbit coupling, r²SCAN's mean masses were 8% off for the electrons of 12 semiconductors and 13% off for the holes of nine, which were mostly too light."}, "notes": ["A carrier's mass is the harmonic mean over directions.", "The distance to the next band is the least at one k-point, among the states within 0.1 eV of the edge.", "Spin–orbit coupling on its heavy atoms can change the masses markedly.", "Spin–orbit coupling splits a degenerate valence top, and can make the holes' density-of-states mass lighter.", "Coordinates of k are in the reciprocal axes of the conventional cell.", "The remaining notes are on the crystal's structure and ground state.", "The gap in r²SCAN+rVV10 is typically 20 to 30% too narrow, by our tests.", "With spin–orbit coupling a gap in r²SCAN+rVV10 is usually too narrow, so it needn't be nearer the real one than the gap without."], "values": {"electron_mass_mₑ": 0.26, "electron_masses_by_direction_mₑ": {"in the ab plane": 0.19, "along c": 0.89}, "electron_density_of_states_mass_mₑ": 0.31, "effective_density_of_conduction_states_at_300_K_per_cm3": 4.3e+18, "conduction_bottom_at": "zone-boundary point k = (0, 0, 1)", "distance_to_the_next_conduction_band_eV": 0.46, "hole_mass_mₑ": 0.5, "hole_masses_by_direction_mₑ": {"in the ab plane": 0.37, "along c": 1.6}, "hole_density_of_states_mass_mₑ": 1.0, "effective_density_of_valence_states_at_300_K_per_cm3": 2.6e+19, "valence_top_at": "Γ", "distance_to_the_next_valence_band_eV": 0.0}, "structure": {"cell": {"a": 4.957, "c": 17.214}, "sites": [["Sr", "4c", 0, 0.5, 0], ["Sr", "4e", 0, 0, 0.1682], ["Sb", "4e", 0, 0, 0.362], ["O", "2a", 0, 0, 0]], "relaxed_in": "r²SCAN+rVV10", "starting_structure": "a guess, made by putting other elements into another crystal's structure, and relaxing or resizing it with learned potentials"}, "ground_state": {"method": "r²SCAN+rVV10", "program": "dft", "energy_above_hull_meV_per_atom": 0, "magnetic_order": "none"}, "notes_on_the_results": {"notes": ["Two bands meet at the valence top.", "The remaining notes are on the crystal's structure and ground state.", "The crystal's relaxation began in space group I4mm with 7 atoms in the primitive cell, and ended within 0.03 Å of the higher symmetry of space group I4/mmm."]}, "run_times": {"this_property": ["r²SCAN+rVV10 single point with band energies, 3 runs (7 atoms, 75 k-points): from 7 s (bands at 1 k-point) to 18 s (bands at 63 k-points) on 4 vCPUs (AMD EPYC), summing to 41 s.", "r²SCAN+rVV10 single point with band energies, 4 runs (7 atoms, 75 k-points): from 9 s (bands at 208 k-points) to 11 s (bands at 320 k-points) on 16 vCPUs (AMD EPYC), summing to 41 s.", "BoltzTraP2, band interpolation and Boltzmann transport (7 atoms, 4 bands, 406 irreducible k-points): 12 s on 4 vCPUs (AMD EPYC).", "Together these used 14 vCPU-minutes."]}}